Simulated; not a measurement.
{"material": "P4/mmm FePt(001) on I4₁/amd ThCl₄(001)", "family": "metals on semiconductors and insulators", "design": {"substrate": "ThCl4", "film": "FePt", "fit": 1}, "method": "One abrupt interface between two stoichiometric slabs in vacuum, at 0 K, with the film strained to the substrate. Indices are on the axes of each space group's standard setting. Each crystal was relaxed beforehand in r²SCAN+rVV10 in VASP. The learned potential PET-MAD ranked its faces and endings, and with D3 chose the arrangement, and but for magnetic metals and some other magnets set the film's thinning and inner displacements and each slab's far face, which DFT holds as they are. r²SCAN+rVV10 in our DFT code (PAW, 480 eV, dipole correction) relaxed up to 6 Å on each side of the interface, and the same atoms of each slab alone, for up to three pairs of endings. The values are those of the pair with the highest work of separation less the cost of its two cuts, which is the potential's less what the bare slabs gain in DFT. Band edges are those of the unstrained bulk crystals in HSE06, plus any spin–orbit shift from r²SCAN in VASP, lined up by the atoms' potentials in each slab's middle, and followed to the interface along any field there.", "check_against_measurements": {"summary": "The barriers were compared with published measurements on 249 pairs, whatever face was measured and with a pair's two barriers related by its measured gap, and were 0.45 eV off for electrons and 0.53 for holes (root mean square), with the largest misses on wide gaps. Their differences between two substrates under one metal beat predicting none, though for electrons only narrowly without the gaps of over 5 eV, but those between two metals on one substrate didn't: they were 0.44 eV off against 0.38, though 70% of those measured at 0.2 eV or more had the right sign. The works were compared with those of 62 pairs, mostly from liquid drops on ceramics or glass and then raised by 28% (the median by which the solid metals' calculated surface energies exceed their liquids' measured surface tensions), and were 0.76 J/m² too high on average, most of all on nitrides, SiC and diamond, and their differences were worse than predicting none (1.04 against 0.54 J/m²). The dipole is unchecked. Where two metals' barriers were calculated to differ by 0.65 eV or more, the measured difference was typically a third of that, so a ranking of metals is the calculation's, and may not hold in real contacts. The 25 electron barriers that were calculated at 0.6 eV or less, with 1.5 eV or more for holes, were 0.5 eV too low on average. About a fifth of the library was added after this comparison: most of its magnets, ordered alloys and semimetals, every crystal of over 24 atoms, and those with Pr, Nd or a noble gas. Eleven electron barriers with those metals, seven of them Cr's, were then 0.77 eV off, or 0.43 without Cr on BN, which was 2.2 eV too low. Three more were stopped unfinished.", "properties": {"electron barrier": {"bar": "missed, with an error in a change of substrate of 0.63 eV, against a bar of 0.40 and 1.31 for predicting no change", "least_change_taken_as_resolved": "0.65 eV"}, "hole barrier": {"bar": "missed, with an error in a change of substrate of 0.80 eV, against a bar of 0.40 and 1.71 for predicting no change", "least_change_taken_as_resolved": "0.8 eV"}}, "failed": {"a barrier's change between two metals on one substrate": "an error of 0.44 eV, against a bar of 0.40 and 0.38 for predicting no change", "work of separation": "an error in a change of 1.04 J/m², against a bar of 0.45 and 0.54 for predicting no change"}}, "known_limit": "Against measurements of liquid metals on crystals with a gap, this method's works of separation did worse than predicting no change. They are those of ideal, clean faces, and can be many times the measured ones, above all on diamond, SiC and nitrides.", "warnings": ["Nothing tests how far the two crystals would react in time, or whether this interface could be grown. Other faces, endings or oxygen contents can give very different values."], "substrate": {"formula": "ThCl4", "space_group": "I4_1/amd", "lattice_lengths_A": [8.504, 8.504, 7.486], "face": "(001)", "cells_in_the_ending": 1, "outer_planes_before_relaxing": "Cl₂, Th at 0.6 Å, Cl₂ at 1.1 Å, Cl₂ at 1.9 Å", "on_the_relaxed_bare_face": "each element's outermost atom lies at a depth of 0.0 Å for Cl and 0.9 Å for Th", "hse06_gap_eV": 5.08, "r2scan_rvv10_gap_without_spin_orbit_coupling_eV": 4.2, "spin_orbit_coupling_included": true, "bare_ionisation_energy_eV": 8.44, "bare_electron_affinity_eV": 3.36}, "film": {"formula": "FePt", "space_group": "P4/mmm", "lattice_lengths_A": [2.727, 2.727, 3.709], "face": "(001)", "cells_in_the_ending": 1, "outer_planes_before_relaxing": "Fe, Pt at 1.9 Å", "on_the_relaxed_bare_face": "each element's outermost atom lies at a depth of 0.0 Å for Fe and 1.8 Å for Pt", "note": "The lattice lengths are the unstrained crystal's, and the bare levels the strained film's.", "bare_work_function_eV": 4.59}, "fit": "10 cells of FePt(001) on 1 of ThCl₄(001), with [3-10] along [010], in 72.3 Å² and 130 atoms; the film is strained by −1.4% and −1.4% in the plane and +1.5% along its normal", "values": {"electron_barrier_eV": 0.9, "hole_barrier_eV": 4.18, "work_of_separation_J_per_m2": 0.85, "shortest_distance_across_A": 2.44, "interface_dipole_eV": 0.33}, "standard_errors": {}, "definitions": {"electron_barrier_eV": "The substrate's conduction edge less the Fermi level.", "hole_barrier_eV": "The Fermi level less the substrate's valence edge.", "work_of_separation_J_per_m2": "The energy to part the interface into two relaxed slabs, with the film still strained.", "shortest_distance_across_A": "The shortest distance between an atom of the substrate and one of the film.", "interface_dipole_eV": "How far joining raises the film's levels against the substrate's, from where a common vacuum level puts them."}, "search": ["the learned potential PET-MAD, with D3's dispersion, relaxed 32 placings of 2 pairs of endings, and has a work of separation of 1.21 J/m² for this one", "ThCl₄ ends, before relaxing and in one cell of its face, in Cl₂, Th at 0.6 Å, Cl₂ at 1.1 Å, Cl₂ at 1.9 Å", "FePt ends, before relaxing and in one cell of its face, in Fe, Pt at 1.9 Å", "the potential has no spin, and was given Cr in place of Fe", "in the search, ferromagnetic FePt kept its bulk's structure throughout"], "other_endings": ["in the same DFT with FePt ending in Pt, Fe at 1.9 Å, which ranks 0.24 J/m² behind: electron barrier 1.87 eV, hole barrier 3.21 eV, dipole −0.06 eV and work of separation 0.55 J/m², with a bare work function of 5.17 eV for FePt and Pt–Cl nearest across (its joined cell's furthest atom, of Cl, moved 0.87 Å)"], "bonding": "shortest distance across 2.44 Å (Fe–Th, the film's atom first); contacts within 1.17 times their covalent radii and 0.7 Å of both atoms' shortest: Fe–Th 1.4 per nm² at 2.44 Å, Fe–Cl 11.1 per nm² at 2.50–2.58 Å", "structure": {"cell_A": [[8.504, 0.0, 0.0], [0.0, 8.504, 0.0], [0.0, 0.0, 46.08]], "symbols": "Cl Cl Th Cl Cl Cl Cl Th Cl Cl Cl Cl Th Cl Cl Cl Cl Th Cl Cl Cl Cl Th Cl Cl Cl Cl Th Cl Cl Cl Cl Th Cl Cl Cl Cl Th Cl Cl Cl Cl Th Cl Cl Cl Cl Th Cl Cl Pt Fe Pt Fe Pt Fe Pt Fe Pt Fe Pt Fe Pt Fe Pt Fe Pt Fe Pt Fe Pt Fe Pt Fe Pt Fe Pt Fe Pt Fe Pt Fe Pt Fe Pt Fe Pt Fe Pt Fe Pt Fe Pt Fe Pt Fe Pt Fe Pt Fe Pt Fe Pt Fe Pt Fe Pt Fe Pt Fe Pt Fe Pt Fe Pt Fe Pt Fe Pt Fe Pt Fe Pt Fe Pt Fe Pt Fe Pt Fe", "substrate_atoms": 50, "positions_from_the_learned_potential_A": [[0.0, 6.86, 6.63], [8.5, 1.63, 6.64], [8.5, 4.25, 7.6], [6.02, 4.25, 6.98], [2.48, 4.26, 6.98], [2.67, 0.0, 8.37], [5.84, 8.49, 8.37], [0.0, 8.5, 8.98], [8.5, 5.9, 9.81], [0.0, 2.59, 9.81], [4.26, 2.68, 10.21], [4.24, 5.82, 10.22], [4.25, 8.5, 10.81], [1.61, 8.5, 11.42], [6.9, 0.0, 11.42], [6.92, 4.25, 12.13], [1.59, 4.25, 12.13], [4.25, 4.25, 12.7], [4.25, 1.59, 13.27], [4.25, 6.92, 13.27], [0.0, 6.92, 14.0], [0.0, 1.59, 14.0], [0.0, 4.25, 14.57], [5.84, 4.25, 15.14], [2.66, 4.25, 15.14], [2.66, 0.0, 15.87], [5.84, 0.0, 15.87], [0.0, 0.0, 16.44], [0.0, 5.84, 17.01], [0.0, 2.66, 17.01], [4.25, 2.66, 17.74], [4.25, 5.84, 17.74], [4.25, 0.0, 18.31], [1.59, 0.0, 18.88], [6.92, 0.0, 18.88], [6.92, 4.3, 19.44], [1.6, 4.2, 19.44], [4.26, 4.25, 20.13], [4.19, 1.6, 20.81], [4.31, 6.92, 20.8], [0.07, 6.95, 21.51], [8.39, 1.56, 21.52], [0.01, 4.25, 21.69], [5.89, 4.13, 22.54], [2.63, 4.42, 22.54], [2.86, 8.02, 24.29], [5.71, 0.44, 24.29], [0.02, 8.48, 24.03], [8.07, 5.65, 24.35], [0.51, 2.82, 24.35], [6.84, 0.83, 39.45], [7.69, 2.53, 37.56], [6.84, 0.83, 35.68], [7.69, 2.53, 33.8], [6.84, 0.83, 31.91], [7.69, 2.53, 30.03], [6.84, 0.83, 28.15], [7.69, 2.53, 26.26], [7.69, 6.79, 39.45], [0.04, 8.49, 37.56], [7.69, 6.79, 35.68], [0.04, 8.49, 33.8], [7.69, 6.79, 31.91], [0.04, 8.49, 30.03], [7.69, 6.79, 28.15], [0.04, 8.49, 26.26], [0.04, 4.23, 39.45], [0.89, 5.94, 37.56], [0.04, 4.23, 35.68], [0.89, 5.94, 33.8], [0.04, 4.23, 31.91], [0.89, 5.94, 30.03], [0.04, 4.23, 28.15], [0.89, 5.94, 26.26], [4.29, 8.49, 39.45], [5.14, 1.68, 37.56], [4.29, 8.49, 35.68], [5.14, 1.68, 33.8], [4.29, 8.49, 31.91], [5.14, 1.68, 30.03], [4.29, 8.49, 28.15], [5.14, 1.68, 26.26], [5.14, 5.94, 39.45], [5.99, 7.64, 37.56], [5.14, 5.94, 35.68], [5.99, 7.64, 33.8], [5.14, 5.94, 31.91], [5.99, 7.64, 30.03], [5.14, 5.94, 28.15], [5.99, 7.64, 26.26], [5.99, 3.38, 39.45], [6.84, 5.08, 37.56], [5.99, 3.38, 35.68], [6.84, 5.08, 33.8], [5.99, 3.38, 31.91], [6.84, 5.08, 30.03], [5.99, 3.38, 28.15], [6.84, 5.08, 26.26], [1.74, 7.64, 39.45], [2.59, 0.83, 37.56], [1.74, 7.64, 35.68], [2.59, 0.83, 33.8], [1.74, 7.64, 31.91], [2.59, 0.83, 30.03], [1.74, 7.64, 28.15], [2.59, 0.83, 26.26], [2.59, 5.08, 39.45], [3.44, 6.79, 37.56], [2.59, 5.08, 35.68], [3.44, 6.79, 33.8], [2.59, 5.08, 31.91], [3.44, 6.79, 30.03], [2.59, 5.08, 28.15], [3.44, 6.79, 26.26], [3.44, 2.53, 39.45], [4.29, 4.23, 37.56], [3.44, 2.53, 35.68], [4.29, 4.23, 33.8], [3.44, 2.53, 31.91], [4.29, 4.23, 30.03], [3.44, 2.53, 28.15], [4.29, 4.23, 26.26], [0.89, 1.68, 39.45], [1.74, 3.38, 37.56], [0.89, 1.68, 35.68], [1.74, 3.38, 33.8], [0.89, 1.68, 31.91], [1.74, 3.38, 30.03], [0.89, 1.68, 28.15], [1.74, 3.38, 26.26]], "relaxed_positions_A": [[0.0, 6.86, 6.63], [8.5, 1.63, 6.64], [8.5, 4.25, 7.6], [6.02, 4.25, 6.98], [2.48, 4.26, 6.98], [2.67, 0.0, 8.37], [5.84, 8.49, 8.37], [0.0, 8.5, 8.98], [8.5, 5.9, 9.81], [0.0, 2.59, 9.81], [4.26, 2.68, 10.21], [4.24, 5.82, 10.22], [4.25, 8.5, 10.81], [1.61, 8.5, 11.42], [6.9, 0.0, 11.42], [6.92, 4.25, 12.13], [1.59, 4.25, 12.13], [4.25, 4.25, 12.7], [4.25, 1.59, 13.27], [4.25, 6.92, 13.27], [0.0, 6.92, 14.0], [0.0, 1.59, 14.0], [0.0, 4.25, 14.57], [5.84, 4.25, 15.14], [2.66, 4.25, 15.14], [2.66, 0.0, 15.87], [5.84, 0.0, 15.87], [0.0, 0.0, 16.44], [0.0, 5.84, 17.01], [0.0, 2.66, 17.01], [4.25, 2.66, 17.74], [4.25, 5.84, 17.74], [4.25, 0.0, 18.31], [1.59, 0.0, 18.88], [6.92, 0.0, 18.88], [6.89, 4.32, 19.49], [1.61, 4.18, 19.49], [4.25, 4.25, 20.19], [4.15, 1.57, 20.78], [4.35, 6.93, 20.78], [0.1, 6.9, 21.45], [8.4, 1.59, 21.45], [0.01, 4.25, 21.82], [5.84, 4.04, 22.56], [2.67, 4.47, 22.56], [2.77, 7.98, 24.2], [5.77, 0.51, 24.2], [0.02, 8.49, 24.07], [8.03, 5.69, 24.33], [0.51, 2.8, 24.33], [6.82, 0.84, 39.48], [7.67, 2.54, 37.59], [6.82, 0.84, 35.71], [7.67, 2.54, 33.83], [6.82, 0.84, 31.94], [7.68, 2.56, 30.08], [6.8, 0.84, 28.22], [7.65, 2.45, 26.4], [7.67, 6.79, 39.48], [0.02, 8.49, 37.59], [7.67, 6.79, 35.71], [0.02, 8.49, 33.83], [7.67, 6.79, 31.94], [0.02, 8.5, 30.08], [7.66, 6.78, 28.22], [0.02, 8.49, 26.51], [0.02, 4.24, 39.48], [0.87, 5.94, 37.59], [0.02, 4.24, 35.71], [0.87, 5.94, 33.83], [0.02, 4.24, 31.94], [0.87, 5.93, 30.08], [0.02, 4.24, 28.08], [0.9, 6.03, 26.4], [4.27, 8.49, 39.48], [5.12, 1.69, 37.59], [4.27, 8.49, 35.71], [5.12, 1.69, 33.83], [4.27, 8.49, 31.94], [5.1, 1.66, 30.07], [4.27, 8.49, 28.01], [5.21, 1.85, 26.27], [5.12, 5.94, 39.48], [5.97, 7.64, 37.59], [5.12, 5.94, 35.71], [5.97, 7.64, 33.83], [5.12, 5.94, 31.94], [5.94, 7.65, 30.07], [5.11, 5.95, 28.18], [6.1, 7.63, 26.35], [5.97, 3.39, 39.48], [6.82, 5.09, 37.59], [5.97, 3.39, 35.71], [6.82, 5.09, 33.83], [5.97, 3.39, 31.94], [6.83, 5.08, 30.07], [5.98, 3.39, 28.21], [6.67, 5.1, 26.34], [1.72, 7.64, 39.48], [2.57, 0.84, 37.59], [1.72, 7.64, 35.71], [2.57, 0.84, 33.83], [1.72, 7.64, 31.94], [2.61, 0.84, 30.07], [1.74, 7.64, 28.22], [2.44, 0.85, 26.35], [2.57, 5.09, 39.48], [3.42, 6.79, 37.59], [2.57, 5.09, 35.71], [3.42, 6.79, 33.83], [2.57, 5.09, 31.94], [3.44, 6.82, 30.07], [2.57, 5.09, 28.21], [3.34, 6.63, 26.27], [3.42, 2.54, 39.48], [4.27, 4.24, 37.59], [3.42, 2.54, 35.71], [4.27, 4.24, 33.83], [3.42, 2.54, 31.94], [4.27, 4.24, 30.08], [3.44, 2.53, 28.17], [4.27, 4.24, 26.35], [0.87, 1.69, 39.48], [1.72, 3.39, 37.59], [0.87, 1.69, 35.71], [1.72, 3.39, 33.83], [0.87, 1.69, 31.94], [1.72, 3.4, 30.07], [0.88, 1.71, 28.21], [1.87, 3.4, 26.33]], "largest_force_eV_per_A": 0.056}, "run_times": ["structure search with the learned potential PET-MAD and D3 (130 atoms): 230 s on 16 vCPUs (AMD EPYC).", "r²SCAN+rVV10 potentials and edges of a bulk crystal in our DFT code (10 atoms): 5 s on 16 vCPUs (AMD EPYC).", "HSE06 band edges of a bulk crystal in our DFT code (10 atoms): 11 s on 16 vCPUs (AMD EPYC).", "r²SCAN+rVV10 relaxation of a slab in our DFT code, 5 runs (50 to 130 atoms): 28 to 2,935 s each on 16 vCPUs (AMD EPYC, Intel Xeon).", "r²SCAN+rVV10 single point of a slab in our DFT code, 2 runs (130 atoms): 487 to 737 s each on 60 vCPUs (Intel Xeon).", "r²SCAN+rVV10 single point of a slab in our DFT code, 3 runs (50 to 80 atoms): 42 to 188 s each on 16 vCPUs (Intel Xeon)."]}